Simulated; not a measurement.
{"formula": "Cs4Cu6S5", "space_group": "P31m", "property": "orbital make-up of the electronic states", "method": {"name": "r²SCAN+rVV10, with Löwdin's projections of the states", "program": "our DFT code", "known_error": "In our tests on 61 crystals, our DFT code and VASP agreed within 0.05 eV on a centre and 1 point on a share nine times in ten, but another choice of orbitals often changes a share by 10 to 60% of itself, and typically moves a centre by 0.1 eV, or by 0.3 for an early metal's d and 0.7 for a metal's p."}, "notes": ["Our DFT code projects the states on free atoms' orbitals, made orthogonal by Löwdin's method, and our own script averages over energy, so counts and shares are approximate.", "A shell's centre is the mean energy of the middle 80% of its filled states, over all its element's atoms, and its marks are the means around their 10% and 90% points. Its count includes its share of the bonds, so a formally empty shell has one too.", "Energies are from the valence-band top, and states are counted down to −12 eV, or −17 for Cs 5p and S 3p. A shell may have gaps between its marks, so its centre is a mean and needn't be a level. Weight in a distant band can pull a mark far out, and the centre too.", "The shares of the highest filled and the lowest empty state are means over any states that are degenerate with them. Those within 0.3 eV can differ, since a flatter band nearby can outweigh that state.", "The empty d shell of Cs isn't projected on, so the other atoms' shares take in part of that weight.", "These states are calculated without spin–orbit coupling, which would split Cs 5p.", "The remaining notes are on the crystal's structure and ground state.", "r²SCAN+rVV10 puts Cu's and Ag's filled d levels too high, so such a compound's gap is typically 0.6 to 1.1 eV too narrow, and can close."], "caution": "Some of these results are doubtful; see the notes after them.", "values": {"filled_shells": {"Cs 5p": {"electrons_per_atom": 6.0, "centre_eV": -8.52, "lower_mark_eV": -9.0, "upper_mark_eV": -8.3}, "Cu 3d": {"electrons_per_atom": 9.7, "centre_eV": -1.85, "lower_mark_eV": -3.4, "upper_mark_eV": -0.9}, "S 3p": {"electrons_per_atom": 5.1, "centre_eV": -2.79, "lower_mark_eV": -4.7, "upper_mark_eV": -0.5}}, "shares_within_0.3_eV_of_the_valence_band_top_percent": {"Cu 3d": 52, "S 3p": 40, "the rest": 8}, "shares_within_0.3_eV_of_the_conduction_band_bottom_percent": {"S 3p": 3, "Cu 3d": 1, "the rest": 95}, "shares_of_the_highest_filled_state_percent": {"Cu 3d": 52, "S 3p": 40, "the rest": 8}, "shares_of_the_lowest_empty_state_percent": {"S 3p": 3, "Cu 3d": 1, "the rest": 96}}, "structure": {"cell": {"a": 9.082, "c": 6.447}, "sites": [["Cs", "1a", 0, 0, 0], ["Cs", "3c", 0.3665, 0, 0.424], ["Cu", "6d", 0.1678, 0.6777, 0.8906], ["S", "2b", "1/3", "2/3", 0.1213], ["S", "3c", 0.7005, 0, 0.6775]], "relaxed_in": "r²SCAN+rVV10", "starting_structure": "a guess, made by putting other elements into another crystal's structure, and relaxing or resizing it with learned potentials"}, "ground_state": {"method": "r²SCAN+rVV10", "program": "our DFT code", "energy_above_hull_meV_per_atom": 33, "magnetic_order": "none"}, "notes_on_the_results": {"notes": ["The highest energy at which Cs 5p holds most of the states is −8.29 eV, and the next band begins 3.30 eV above that.", "The rest of the states lies in shells that aren't named, such as most elements' outer s, or in no orbital, as between the atoms. At the conduction-band bottom it is so large that the named shells are a poor description. Most metals' empty p shells aren't projected on, so their neighbours' counts and shares take in part of that weight.", "The remaining notes are on the crystal's structure and ground state.", "The crystal's relaxation moved far from the starting structure."]}, "run_times": {"this_property": ["Our DFT code, r²SCAN+rVV10 single point with density of states (15 atoms, 4×4×4 k-mesh, 441-point k-mesh for the density of states): 28 s on 16 vCPUs (AMD EPYC)."]}}